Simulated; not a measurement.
{"material": "Pnma CaSnO₃(010) on Pnma Mg₂SiO₄(101)", "family": "junctions of semiconductors and insulators", "design": {"substrate": "Mg2SiO4", "film": "CaSnO3", "fit": 1}, "method": "One abrupt interface between two stoichiometric slabs in vacuum, at 0 K, with the film strained to the substrate. Indices are on the axes of each space group's standard setting. Each crystal was relaxed beforehand in r²SCAN+rVV10 in VASP. The learned potential PET-MAD ranked its faces and endings, and with D3 chose the arrangement, and but for magnetic metals and some other magnets set the film's thinning and inner displacements and each slab's far face, which DFT holds as they are. r²SCAN+rVV10 in our DFT code (PAW, 480 eV, dipole correction) relaxed up to 6 Å on each side of the interface, and the same atoms of each slab alone, for up to three pairs of endings. The values are those of the pair with the highest work of separation less the cost of its two cuts, which is the potential's less what the bare slabs gain in DFT. Band edges are those of the unstrained bulk crystals in HSE06, plus any spin–orbit shift from r²SCAN in VASP, lined up by the atoms' potentials in each slab's middle, and followed to the interface along any field there.", "check_against_measurements": {"summary": "The valence offsets were compared with published measurements on 103 pairs, whatever face was measured, and the conduction offsets on 40, many of them derived from measured gaps. They were 0.91 and 0.93 eV off (root mean square). Half of the valence offsets were within 0.38 eV, but 19 missed by over 1 eV, and the worst by 3.9 eV. Sorted afterwards, those with a face that is said to be made neutral by a partly filled plane, or with a warning of a field, did no better than predicting no change, and those with a gap of over 6 eV were about 1.2 eV off. The work and the dipole are unchecked. About a fifth of the library was added after this comparison: most of its magnets, ordered alloys and semimetals, every crystal of over 24 atoms, and those with Pr, Nd or a noble gas.", "properties": {"valence offset": {"bar": "missed, with a mean error in a change of 0.92 eV, against a bar of 0.35 and 1.76 for predicting no change", "least_change_taken_as_resolved": "0.95 eV"}, "conduction offset": {"bar": "missed, with a mean error in a change of 0.70 eV, against a bar of 0.35 and 1.42 for predicting no change", "least_change_taken_as_resolved": "0.95 eV"}}}, "warnings": ["Only those faces of Mg₂SiO₄ that have small cells were tried, so it may have one of lower energy.", "Nothing tests how far the two crystals would react in time, or whether this interface could be grown. Other faces, endings or oxygen contents can give very different values."], "caution": "Some of these results are doubtful; see the notes after them.", "substrate": {"formula": "Mg2SiO4", "space_group": "Pnma", "lattice_lengths_A": [10.116, 5.941, 4.739], "face": "(101)", "cells_in_the_ending": 1, "outer_planes_before_relaxing": "Mg₂, O₃ at 0.5 Å, Mg₂O at 1.1 Å, SiO₂ at 1.4 Å (the cut goes through a plane of Mg₄, and leaves it partly filled, with Mg₂)", "on_the_relaxed_bare_face": "each element's outermost atom lies at a depth of 0.0 Å for Mg, 0.1 Å for O and 0.9 Å for Si", "hse06_gap_eV": 6.78, "r2scan_rvv10_gap_without_spin_orbit_coupling_eV": 5.67, "spin_orbit_coupling_included": false, "bare_ionisation_energy_eV": 6.37, "bare_electron_affinity_eV": -0.41}, "film": {"formula": "CaSnO3", "space_group": "Pnma", "lattice_lengths_A": [5.683, 7.885, 5.51], "face": "(010)", "cells_in_the_ending": 1, "outer_planes_before_relaxing": "O₂, Sn₂ at 0.4 Å, O₂ at 0.9 Å, Ca₂O₂ at 2.4 Å", "on_the_relaxed_bare_face": "each element's outermost atom lies at a depth of 0.0 Å for O, 0.4 Å for Sn and 2.2 Å for Ca", "note": "The lattice lengths are the unstrained crystal's, and the bare levels the strained film's.", "hse06_gap_eV": 4.21, "r2scan_rvv10_gap_without_spin_orbit_coupling_eV": 3.25, "spin_orbit_coupling_included": true, "bare_ionisation_energy_eV": 7.72, "bare_electron_affinity_eV": 3.51}, "fit": "2 cells of CaSnO₃(010) on 1 of Mg₂SiO₄(101), with [100] along [010], in 66.4 Å² and 240 atoms; the film is strained by +4.5% and +1.4% in the plane and −1.7% along its normal", "values": {"valence_offset_eV": -0.41, "conduction_offset_eV": -2.98, "work_of_separation_J_per_m2": 2.7, "shortest_distance_across_A": 2.0, "interface_dipole_eV": 0.95, "alignment": "staggered (type II), with the lower conduction edge in CaSnO₃ and the higher valence edge in Mg₂SiO₄"}, "standard_errors": {}, "definitions": {"valence_offset_eV": "The film's valence edge less the substrate's.", "conduction_offset_eV": "The film's conduction edge less the substrate's.", "work_of_separation_J_per_m2": "The energy to part the interface into two relaxed slabs, with the film still strained.", "shortest_distance_across_A": "The shortest distance between an atom of the substrate and one of the film.", "interface_dipole_eV": "How far joining raises the film's levels against the substrate's, from where a common vacuum level puts them."}, "search": ["the learned potential PET-MAD, with D3's dispersion, relaxed 32 placings of 2 pairs of endings, and has a work of separation of 2.75 J/m² for this one", "Mg₂SiO₄ ends, before relaxing and in one cell of its face, in Mg₂, O₃ at 0.5 Å, Mg₂O at 1.1 Å, SiO₂ at 1.4 Å (the cut goes through a plane of Mg₄, and leaves it partly filled, with Mg₂)", "CaSnO₃ ends, before relaxing and in one cell of its face, in O₂, Sn₂ at 0.4 Å, O₂ at 0.9 Å, Ca₂O₂ at 2.4 Å"], "other_endings": ["in the same DFT with CaSnO₃ ending in Ca₂O₂, O₂ at 1.5 Å, Sn₂ at 2.0 Å, O₂ at 2.4 Å, which ranks 0.48 J/m² behind: valence offset −0.23 eV, conduction offset −2.81 eV, dipole −0.20 eV and work of separation 2.21 J/m², with a bare ionisation energy of 6.40 eV for CaSnO₃ and O–Mg nearest across (its joined cell's furthest atom, of Mg, moved 0.53 Å; less sure, for states deep in a bare slab's gap)"], "bonding": "shortest distance across 2.00 Å (Sn–O, the film's atom first); contacts within 1.17 times their covalent radii and 0.7 Å of both atoms' shortest: Sn–O 6.0 per nm² at 2.00–2.23 Å, O–Mg 12.1 per nm² at 2.00–2.18 Å", "structure": {"cell_A": [[5.941, 0.0, 0.0], [0.0, 11.171, 0.0], [0.0, 0.0, 53.76]], "symbols": "Mg Mg O O O O Mg Mg O O Si O O Si Si O O Si O O Mg Mg O O O O Mg Mg Mg Mg O O O O Mg Mg O O Si O O Si Si O O Si O O Mg Mg O O O O Mg Mg Mg Mg O O O O Mg Mg O O Si O O Si Si O O Si O O Mg Mg O O O O Mg Mg Mg Mg O O O O Mg Mg O O Si O O Si Si O O Si O O Mg Mg O O O O Mg Mg Mg Mg O O O O Mg Mg O O Si O O Si Si O O Si O O Mg Mg O O O O Mg Mg Ca Ca O O O O Sn Sn O O Ca Ca O O O O Sn Sn O O Ca Ca O O O O Sn Sn O O Ca Ca O O O O Sn Sn O O Ca Ca O O O O Sn Sn O O Ca Ca O O O O Sn Sn O O Ca Ca O O O O Sn Sn O O Ca Ca O O O O Sn Sn O O Ca Ca O O O O Sn Sn O O Ca Ca O O O O Sn Sn O O", "substrate_atoms": 140, "positions_from_the_learned_potential_A": [[3.25, 6.97, 7.02], [2.53, 1.66, 7.04], [0.02, 3.23, 7.17], [3.18, 3.46, 7.1], [4.55, 8.26, 7.22], [1.62, 7.9, 7.62], [1.47, 4.22, 8.01], [1.49, 9.77, 8.22], [1.43, 0.59, 8.14], [4.22, 1.32, 8.0], [4.57, 2.93, 7.91], [0.21, 5.77, 8.6], [2.75, 5.82, 8.51], [4.5, 8.8, 8.71], [1.42, 6.79, 8.83], [5.77, 9.73, 9.16], [3.22, 9.75, 9.11], [1.44, 1.35, 9.58], [1.53, 3.0, 9.54], [4.5, 3.53, 9.48], [4.48, 5.64, 9.72], [4.41, 0.2, 9.71], [4.45, 7.68, 9.95], [1.48, 7.47, 10.31], [0.12, 1.09, 10.5], [2.73, 1.02, 10.53], [2.99, 8.73, 10.96], [3.01, 3.1, 10.92], [5.94, 3.15, 10.93], [5.92, 8.72, 10.99], [5.76, 5.19, 11.45], [3.17, 5.18, 11.43], [4.45, 10.01, 11.58], [1.48, 9.77, 11.93], [1.49, 6.16, 12.08], [1.49, 0.61, 12.18], [1.49, 2.76, 12.35], [4.46, 3.19, 12.38], [4.46, 4.85, 12.39], [0.19, 7.77, 12.84], [2.78, 7.77, 12.84], [4.46, 10.73, 13.02], [1.49, 8.71, 13.19], [5.75, 0.5, 13.37], [3.16, 0.5, 13.37], [1.49, 3.42, 13.82], [1.49, 5.08, 13.83], [4.46, 5.51, 13.86], [4.46, 7.65, 14.03], [4.46, 2.1, 14.1], [4.46, 9.67, 14.29], [1.49, 9.42, 14.65], [0.19, 3.09, 14.77], [2.78, 3.09, 14.77], [2.97, 10.72, 15.25], [2.97, 5.14, 15.25], [0.0, 5.14, 15.25], [0.0, 10.72, 15.25], [5.75, 7.19, 15.73], [3.16, 7.19, 15.73], [4.46, 0.86, 15.86], [1.49, 0.61, 16.21], [1.49, 8.18, 16.4], [1.49, 2.62, 16.47], [1.49, 4.77, 16.64], [4.46, 5.2, 16.68], [4.46, 6.86, 16.68], [0.19, 9.78, 17.14], [2.78, 9.78, 17.14], [4.46, 1.57, 17.31], [1.49, 10.72, 17.49], [5.75, 2.51, 17.66], [3.16, 2.51, 17.66], [1.49, 5.43, 18.11], [1.49, 7.09, 18.12], [4.46, 7.52, 18.15], [4.46, 9.66, 18.32], [4.46, 4.11, 18.39], [4.46, 0.51, 18.58], [1.49, 0.26, 18.94], [0.19, 5.1, 19.06], [2.78, 5.1, 19.06], [2.97, 1.56, 19.54], [2.97, 7.15, 19.54], [0.0, 7.15, 19.54], [0.0, 1.56, 19.54], [5.75, 9.2, 20.02], [3.16, 9.2, 20.02], [4.46, 2.87, 20.15], [1.49, 2.62, 20.5], [1.49, 10.19, 20.69], [1.49, 4.63, 20.77], [1.49, 6.78, 20.93], [4.46, 7.21, 20.97], [4.46, 8.87, 20.97], [0.19, 0.62, 21.43], [2.78, 0.62, 21.43], [4.46, 3.58, 21.6], [1.49, 1.56, 21.78], [5.75, 4.52, 21.95], [3.16, 4.52, 21.95], [1.49, 7.44, 22.41], [1.49, 9.1, 22.41], [4.47, 9.52, 22.43], [4.45, 0.49, 22.63], [4.46, 6.12, 22.72], [4.45, 2.52, 22.86], [1.49, 2.28, 23.22], [0.2, 7.1, 23.36], [2.79, 7.09, 23.32], [2.96, 3.57, 23.87], [3.03, 9.12, 23.84], [0.05, 9.19, 23.85], [5.91, 3.58, 23.85], [5.72, 0.06, 24.23], [3.17, 0.01, 24.29], [4.41, 4.84, 24.54], [1.48, 4.59, 24.87], [1.48, 0.97, 24.91], [1.49, 6.65, 25.09], [1.59, 8.78, 25.21], [4.54, 9.24, 25.24], [4.47, 10.89, 25.26], [0.09, 2.58, 25.65], [2.72, 2.56, 25.75], [4.35, 5.61, 25.98], [1.4, 3.46, 26.06], [5.77, 6.4, 26.26], [3.19, 6.7, 26.14], [1.65, 9.53, 26.65], [1.3, 11.08, 26.52], [4.45, 0.41, 26.7], [4.39, 2.47, 26.89], [4.47, 8.12, 26.94], [4.22, 4.59, 27.31], [1.24, 3.96, 27.58], [0.4, 8.91, 27.52], [3.0, 9.39, 27.58], [0.06, 0.21, 28.01], [0.24, 5.6, 28.06], [1.01, 0.11, 46.5], [3.98, 8.21, 46.5], [3.27, 0.51, 46.74], [0.3, 2.23, 46.73], [2.39, 9.42, 45.23], [5.36, 10.07, 45.23], [0.6, 8.37, 44.83], [3.57, 11.12, 44.83], [4.72, 1.69, 44.39], [1.75, 1.05, 44.39], [0.23, 0.05, 42.86], [3.2, 2.69, 42.86], [3.81, 10.54, 42.89], [0.83, 8.96, 42.89], [1.79, 1.08, 41.36], [4.76, 1.65, 41.36], [3.55, 11.14, 40.95], [0.58, 8.35, 40.95], [5.32, 10.03, 40.54], [2.35, 9.46, 40.54], [0.92, 11.07, 39.01], [3.89, 8.43, 39.01], [3.3, 0.57, 39.01], [0.34, 2.17, 39.01], [2.35, 9.46, 37.48], [5.32, 10.03, 37.49], [0.58, 8.35, 37.08], [3.55, 11.14, 37.08], [4.76, 1.65, 36.67], [1.78, 1.08, 36.67], [0.25, 0.04, 35.14], [3.21, 2.68, 35.14], [3.8, 10.55, 35.14], [0.82, 8.95, 35.14], [1.76, 1.05, 33.57], [4.76, 1.64, 33.56], [3.54, 11.13, 33.19], [0.56, 8.34, 33.23], [5.29, 9.99, 32.77], [2.34, 9.43, 32.89], [0.86, 11.12, 31.36], [3.82, 8.39, 31.42], [3.33, 0.49, 31.2], [0.38, 2.22, 31.26], [2.06, 9.44, 30.11], [5.16, 10.15, 29.55], [0.6, 8.24, 29.41], [3.27, 10.83, 29.22], [5.11, 1.9, 28.69], [1.73, 0.96, 29.02], [1.01, 5.69, 46.5], [3.98, 2.63, 46.5], [3.27, 6.09, 46.74], [0.3, 7.82, 46.73], [2.39, 3.83, 45.23], [5.36, 4.49, 45.23], [0.6, 2.78, 44.83], [3.57, 5.54, 44.83], [4.72, 7.27, 44.39], [1.75, 6.64, 44.39], [0.23, 5.64, 42.86], [3.2, 8.27, 42.86], [3.81, 4.95, 42.89], [0.83, 3.37, 42.89], [1.79, 6.67, 41.36], [4.76, 7.24, 41.36], [3.55, 5.56, 40.95], [0.58, 2.77, 40.95], [5.32, 4.44, 40.54], [2.35, 3.88, 40.54], [0.92, 5.49, 39.01], [3.89, 2.85, 39.01], [3.3, 6.15, 39.01], [0.34, 7.76, 39.01], [2.35, 3.88, 37.48], [5.32, 4.45, 37.49], [0.58, 2.77, 37.08], [3.55, 5.56, 37.08], [4.76, 7.24, 36.67], [1.78, 6.67, 36.67], [0.25, 5.63, 35.14], [3.21, 8.27, 35.14], [3.8, 4.96, 35.14], [0.82, 3.36, 35.14], [1.76, 6.64, 33.55], [4.73, 7.23, 33.62], [3.58, 5.53, 33.2], [0.6, 2.77, 33.22], [5.34, 4.44, 32.81], [2.39, 3.84, 32.83], [0.98, 5.49, 31.38], [3.97, 2.74, 31.29], [3.35, 6.15, 31.25], [0.19, 7.71, 31.29], [2.47, 3.87, 29.93], [5.47, 4.57, 29.75], [0.8, 2.87, 29.36], [3.57, 5.49, 29.3], [4.81, 7.11, 28.79], [1.72, 6.53, 29.04]], "relaxed_positions_A": [[3.25, 6.97, 7.02], [2.53, 1.66, 7.04], [0.02, 3.23, 7.17], [3.18, 3.46, 7.1], [4.55, 8.26, 7.22], [1.62, 7.9, 7.62], [1.47, 4.22, 8.01], [1.49, 9.77, 8.22], [1.43, 0.59, 8.14], [4.22, 1.32, 8.0], [4.57, 2.93, 7.91], [0.21, 5.77, 8.6], [2.75, 5.82, 8.51], [4.5, 8.8, 8.71], [1.42, 6.79, 8.83], [5.77, 9.73, 9.16], [3.22, 9.75, 9.11], [1.44, 1.35, 9.58], [1.53, 3.0, 9.54], [4.5, 3.53, 9.48], [4.48, 5.64, 9.72], [4.41, 0.2, 9.71], [4.45, 7.68, 9.95], [1.48, 7.47, 10.31], [0.12, 1.09, 10.5], [2.73, 1.02, 10.53], [2.99, 8.73, 10.96], [3.01, 3.1, 10.92], [5.94, 3.15, 10.93], [5.92, 8.72, 10.99], [5.76, 5.19, 11.45], [3.17, 5.18, 11.43], [4.45, 10.01, 11.58], [1.48, 9.77, 11.93], [1.49, 6.16, 12.08], [1.49, 0.61, 12.18], [1.49, 2.76, 12.35], [4.46, 3.19, 12.38], [4.46, 4.85, 12.39], [0.19, 7.77, 12.84], [2.78, 7.77, 12.84], [4.46, 10.73, 13.02], [1.49, 8.71, 13.19], [5.75, 0.5, 13.37], [3.16, 0.5, 13.37], [1.49, 3.42, 13.82], [1.49, 5.08, 13.83], [4.46, 5.51, 13.86], [4.46, 7.65, 14.03], [4.46, 2.1, 14.1], [4.46, 9.67, 14.29], [1.49, 9.42, 14.65], [0.19, 3.09, 14.77], [2.78, 3.09, 14.77], [2.97, 10.72, 15.25], [2.97, 5.14, 15.25], [0.0, 5.14, 15.25], [0.0, 10.72, 15.25], [5.75, 7.19, 15.73], [3.16, 7.19, 15.73], [4.46, 0.86, 15.86], [1.49, 0.61, 16.21], [1.49, 8.18, 16.4], [1.49, 2.62, 16.47], [1.49, 4.77, 16.64], [4.46, 5.2, 16.68], [4.46, 6.86, 16.68], [0.19, 9.78, 17.14], [2.78, 9.78, 17.14], [4.46, 1.57, 17.31], [1.49, 10.72, 17.49], [5.75, 2.51, 17.66], [3.16, 2.51, 17.66], [1.49, 5.43, 18.11], [1.49, 7.09, 18.12], [4.46, 7.52, 18.15], [4.46, 9.66, 18.32], [4.46, 4.11, 18.39], [4.46, 0.51, 18.58], [1.49, 0.26, 18.94], [0.19, 5.1, 19.06], [2.78, 5.1, 19.06], [2.97, 1.56, 19.54], [2.97, 7.15, 19.54], [0.0, 7.15, 19.54], [0.0, 1.56, 19.54], [5.75, 9.2, 20.02], [3.16, 9.2, 20.02], [4.46, 2.87, 20.15], [1.49, 2.62, 20.5], [1.49, 10.19, 20.69], [1.49, 4.63, 20.77], [1.49, 6.78, 20.93], [4.46, 7.21, 20.97], [4.46, 8.87, 20.97], [0.19, 0.62, 21.43], [2.78, 0.62, 21.43], [4.46, 3.58, 21.6], [1.49, 1.56, 21.78], [5.75, 4.52, 21.95], [3.16, 4.52, 21.95], [1.49, 7.44, 22.41], [1.49, 9.1, 22.41], [4.47, 9.52, 22.44], [4.45, 0.5, 22.61], [4.46, 6.13, 22.7], [4.44, 2.52, 22.88], [1.48, 2.28, 23.23], [0.2, 7.1, 23.37], [2.79, 7.09, 23.33], [2.96, 3.57, 23.85], [3.02, 9.13, 23.82], [0.04, 9.19, 23.84], [5.9, 3.58, 23.85], [5.72, 0.06, 24.26], [3.16, 0.01, 24.32], [4.4, 4.83, 24.56], [1.47, 4.59, 24.88], [1.47, 0.97, 24.91], [1.49, 6.65, 25.08], [1.59, 8.79, 25.22], [4.53, 9.23, 25.26], [4.47, 10.89, 25.27], [0.09, 2.58, 25.68], [2.72, 2.56, 25.77], [4.34, 5.61, 25.99], [1.41, 3.47, 26.07], [5.75, 6.41, 26.27], [3.18, 6.69, 26.18], [1.65, 9.53, 26.65], [1.32, 11.09, 26.55], [4.45, 0.4, 26.74], [4.39, 2.46, 26.89], [4.47, 8.12, 26.93], [4.23, 4.61, 27.34], [1.25, 3.97, 27.59], [0.4, 8.91, 27.53], [3.0, 9.38, 27.59], [0.06, 0.23, 28.02], [0.24, 5.6, 28.06], [1.03, 0.11, 46.49], [4.0, 8.22, 46.48], [3.29, 0.51, 46.72], [0.32, 2.24, 46.72], [2.41, 9.42, 45.21], [5.38, 10.08, 45.22], [0.62, 8.37, 44.81], [3.59, 11.13, 44.81], [4.73, 1.69, 44.37], [1.76, 1.06, 44.37], [0.25, 0.06, 42.84], [3.22, 2.69, 42.84], [3.82, 10.54, 42.87], [0.85, 8.96, 42.87], [1.8, 1.09, 41.35], [4.77, 1.66, 41.34], [3.57, 11.15, 40.94], [0.6, 8.36, 40.94], [5.34, 10.03, 40.52], [2.37, 9.47, 40.53], [0.94, 11.08, 39.0], [3.91, 8.44, 39.0], [3.32, 0.57, 39.0], [0.36, 2.18, 39.0], [2.37, 9.47, 37.47], [5.34, 10.04, 37.47], [0.6, 8.36, 37.06], [3.57, 11.15, 37.06], [4.77, 1.66, 36.65], [1.8, 1.09, 36.65], [0.26, 0.05, 35.12], [3.23, 2.69, 35.12], [3.82, 10.55, 35.12], [0.84, 8.95, 35.12], [1.79, 1.06, 33.58], [4.79, 1.64, 33.56], [3.56, 11.13, 33.17], [0.59, 8.34, 33.21], [5.32, 10.0, 32.77], [2.38, 9.42, 32.9], [0.87, 11.14, 31.32], [3.85, 8.4, 31.38], [3.34, 0.49, 31.19], [0.4, 2.23, 31.26], [2.07, 9.45, 30.11], [5.16, 10.15, 29.56], [0.62, 8.24, 29.4], [3.27, 10.82, 29.19], [5.12, 1.92, 28.71], [1.73, 0.96, 29.04], [1.03, 5.7, 46.49], [4.0, 2.63, 46.48], [3.29, 6.1, 46.72], [0.32, 7.82, 46.72], [2.41, 3.84, 45.21], [5.38, 4.49, 45.22], [0.62, 2.79, 44.81], [3.59, 5.54, 44.81], [4.73, 7.28, 44.37], [1.76, 6.64, 44.37], [0.25, 5.64, 42.84], [3.22, 8.28, 42.84], [3.82, 4.96, 42.87], [0.85, 3.38, 42.87], [1.8, 6.68, 41.35], [4.77, 7.24, 41.34], [3.57, 5.56, 40.94], [0.6, 2.77, 40.94], [5.34, 4.45, 40.52], [2.37, 3.88, 40.53], [0.94, 5.49, 39.0], [3.91, 2.85, 39.0], [3.32, 6.16, 39.0], [0.36, 7.76, 39.0], [2.37, 3.88, 37.47], [5.34, 4.45, 37.47], [0.6, 2.77, 37.06], [3.57, 5.56, 37.06], [4.77, 7.24, 36.65], [1.8, 6.67, 36.65], [0.26, 5.63, 35.12], [3.23, 8.27, 35.12], [3.82, 4.97, 35.12], [0.84, 3.37, 35.12], [1.79, 6.65, 33.56], [4.77, 7.23, 33.63], [3.6, 5.53, 33.18], [0.63, 2.77, 33.2], [5.38, 4.45, 32.82], [2.43, 3.84, 32.84], [1.01, 5.49, 31.36], [4.0, 2.74, 31.24], [3.37, 6.15, 31.25], [0.21, 7.71, 31.29], [2.48, 3.89, 29.95], [5.48, 4.57, 29.77], [0.81, 2.89, 29.35], [3.58, 5.49, 29.28], [4.81, 7.12, 28.82], [1.72, 6.52, 29.06]], "largest_force_eV_per_A": 0.05}, "notes_on_the_results": {"warnings": ["Mg₂SiO₄'s bare levels, and so the dipole, are those of its partly filled plane, and may be far from a real surface's. So may the line-up, where the crystals hardly bond.", "The slab of CaSnO₃ carries a field, by which its levels are put 0.15 eV lower at the interface than in its middle. The values are less sure for that.", "Alone, the slab of CaSnO₃ has states deep in its gap, as a face that isn't fully reconstructed does. Its bare levels, the dipole and the work may therefore be far from a real surface's, and so may the line-up where the crystals hardly bond.", "The crystals have begun to react or mix, and the values include that. These atoms have lost at least half of their shortest bonds to their own crystal, and are bonded to the other: 1 O of CaSnO₃ (from Sn to Mg)."]}, "run_times": ["structure search with the learned potential PET-MAD and D3 (240 atoms): 910 s on 16 vCPUs (AMD EPYC).", "r²SCAN+rVV10 potentials and edges of a bulk crystal in our DFT code, 2 runs (20 to 28 atoms): 6 to 7 s each on 16 vCPUs (AMD EPYC, Intel Xeon).", "HSE06 band edges of a bulk crystal in our DFT code (28 atoms): 14 s on 16 vCPUs (Intel Xeon).", "HSE06 band edges of a bulk crystal in our DFT code (20 atoms): 8 s on 60 vCPUs (AMD EPYC).", "r²SCAN+rVV10 relaxation of a slab in our DFT code, 5 runs (100 to 240 atoms): 265 to 2,173 s each on 16 vCPUs (Intel Xeon).", "r²SCAN+rVV10 single point of a slab in our DFT code, 5 runs (100 to 240 atoms): 68 to 788 s each on 16 vCPUs (Intel Xeon)."]}